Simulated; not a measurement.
{"formula": "YPd6O8", "space_group": "Fm-3m", "property": "a calculation that gave no result", "of": {"calculation": "the spins' linear response", "settings": {"transition": "Curie", "functional": "r2SCAN"}}, "method": {"name": "the spins' linear response, for the crystal as relaxed in r²SCAN", "program": "dft"}, "notes": ["The remaining notes are on the crystal's structure and ground state.", "Without a U, r²SCAN can turn an insulating oxide or halide with moments into a metal.", "r²SCAN can give a metal moments that are too large, or that the real one lacks, and can choose the wrong order."], "caution": "The crystal's structure or ground state is in some doubt; see the notes after the results.", "structure": {"cell": {"a": 9.589}, "sites": [["Y", "4a", 0, 0, 0], ["Pd", "24d", 0, 0.25, 0.25], ["O", "32f", 0.1411, 0.1411, 0.1411]], "relaxed_in": "r²SCAN", "starting_structure": "a guess, made by putting other elements into another crystal's structure, and relaxing or resizing it with learned potentials"}, "ground_state": {"method": "r²SCAN", "program": "dft", "energy_above_hull_meV_per_atom": 12, "magnetic_order": "ferromagnetic", "kind_of_order_is_decided_in_this_method": false}, "notes_on_the_results": {"notes": ["The calculation in r²SCAN gave no ordering temperature. On the response's finer mesh some of its spins lose over half of their moment, which makes it another magnetic state, so there are no values.", "The remaining notes are on the crystal's structure and ground state.", "The magnetic order is undecided, since the lowest states are too close to rank with confidence.", "The ground state's Fermi level lies about 0.2 eV below a gap of about 1.3 eV, with 1 hole between them for every 15 atoms."]}, "run_times": {"this_calculation": ["r²SCAN single point (15 atoms, 4×4×4 k-mesh, spin-polarised, light settings): 10 s on 4 vCPUs (AMD EPYC).", "r²SCAN single point with exchange couplings (15 atoms, 432 k-points, spin-polarised): 22 min on 16 vCPUs (AMD EPYC).", "Together these used 5.9 vCPU-hours."]}}